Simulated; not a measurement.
{"formula": "Nb5GaAs2", "space_group": "I4/mcm", "property": "Bader charges", "method": {"name": "r²SCAN, with Bader's analysis of the density", "program": "our DFT code", "known_error": "In our tests on over 100 crystals, our DFT code's and VASP's mean charges of an element differed by 0.01 e in the median, and by about 0.3 e at most, in perchlorates, where our DFT code's match a calculation with all the electrons."}, "notes": ["Sites are numbered by element in the order of the structure's list, and are given only where an element's atoms differ by 0.05 e or more.", "A Bader charge is not an oxidation state: in a salt it's usually smaller, and in an alloy it also counts how the atoms share the space.", "Our own script averages the atoms' charges, and gives any maximum of the density on a bond between two like atoms of a non-metal or metalloid to those atoms.", "Electrons between the atoms, as in an electride, count as an atom's unless the density has a maximum there."], "structure": {"cell": {"a": 10.142, "c": 5.149}, "sites": [["Nb", "4b", 0, 0.5, 0.25], ["Nb", "16k", 0.0759, 0.2236, 0], ["Ga", "4a", 0, 0, 0.25], ["As", "8h", 0.166, 0.666, 0]], "relaxed_in": "r²SCAN", "starting_structure": "a guess, made by putting other elements into another crystal's structure, and relaxing or resizing it with learned potentials"}, "values": {"mean_charges_e": {"Nb": 0.72, "Ga": -0.89, "As": -1.36}, "charges_of_unlike_sites_e": {"Nb1": 0.63, "Nb2": 0.75}, "mean_basin_volumes_Å3": {"Nb": 15.4, "Ga": 16.1, "As": 19.6}}, "ground_state": {"method": "r²SCAN", "program": "our DFT code", "energy_above_hull_meV_per_atom": 0, "magnetic_order": "none"}, "run_times": {"this_property": ["Our DFT code, r²SCAN single point with Bader charges (16 atoms, 320 k-points): 48 s on 4 vCPUs (AMD EPYC)."]}}